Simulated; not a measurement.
{"material": "P6₃/mmc Co(0001) on F-43m SiC(110)", "family": "metals on semiconductors and insulators", "design": {"substrate": "SiC", "film": "Co", "fit": 1}, "method": "One abrupt interface between two stoichiometric slabs in vacuum, at 0 K, with the film strained to the substrate. Indices are on the axes of each space group's standard setting. Each crystal was relaxed beforehand in r²SCAN+rVV10 in VASP. The learned potential PET-MAD ranked its faces and endings, and with D3 chose the arrangement, and but for magnetic metals and some other magnets set the film's thinning and inner displacements and each slab's far face, which DFT holds as they are. r²SCAN+rVV10 in our DFT code (PAW, 480 eV, dipole correction) relaxed up to 6 Å on each side of the interface, and the same atoms of each slab alone, for up to three pairs of endings. The values are those of the pair with the highest work of separation less the cost of its two cuts, which is the potential's less what the bare slabs gain in DFT. Band edges are those of the unstrained bulk crystals in HSE06, plus any spin–orbit shift from r²SCAN in VASP, lined up by the atoms' potentials in each slab's middle, and followed to the interface along any field there.", "check_against_measurements": {"summary": "The barriers were compared with published measurements on 249 pairs, whatever face was measured and with a pair's two barriers related by its measured gap, and were 0.45 eV off for electrons and 0.53 for holes (root mean square), with the largest misses on wide gaps. Their differences between two substrates under one metal beat predicting none, though for electrons only narrowly without the gaps of over 5 eV, but those between two metals on one substrate didn't: they were 0.44 eV off against 0.38, though 70% of those measured at 0.2 eV or more had the right sign. The works were compared with those of 62 pairs, mostly from liquid drops on ceramics or glass and then raised by 28% (the median by which the solid metals' calculated surface energies exceed their liquids' measured surface tensions), and were 0.76 J/m² too high on average, most of all on nitrides, SiC and diamond, and their differences were worse than predicting none (1.04 against 0.54 J/m²). The dipole is unchecked. Where two metals' barriers were calculated to differ by 0.65 eV or more, the measured difference was typically a third of that, so a ranking of metals is the calculation's, and may not hold in real contacts. The 25 electron barriers that were calculated at 0.6 eV or less, with 1.5 eV or more for holes, were 0.5 eV too low on average. About a fifth of the library was added after this comparison: most of its magnets, ordered alloys and semimetals, every crystal of over 24 atoms, and those with Pr, Nd or a noble gas. Eleven electron barriers with those metals, seven of them Cr's, were then 0.77 eV off, or 0.43 without Cr on BN, which was 2.2 eV too low. Three more were stopped unfinished.", "properties": {"electron barrier": {"bar": "missed, with an error in a change of substrate of 0.63 eV, against a bar of 0.40 and 1.31 for predicting no change", "least_change_taken_as_resolved": "0.65 eV"}, "hole barrier": {"bar": "missed, with an error in a change of substrate of 0.80 eV, against a bar of 0.40 and 1.71 for predicting no change", "least_change_taken_as_resolved": "0.8 eV"}}, "failed": {"a barrier's change between two metals on one substrate": "an error of 0.44 eV, against a bar of 0.40 and 0.38 for predicting no change", "work of separation": "an error in a change of 1.04 J/m², against a bar of 0.45 and 0.54 for predicting no change"}}, "known_limit": "Against measurements of liquid metals on crystals with a gap, this method's works of separation did worse than predicting no change. They are those of ideal, clean faces, and can be many times the measured ones, above all on diamond, SiC and nitrides. Our DFT code often warns that a k-mesh, which is shifted off Γ, lacks the crystal's symmetry. For 107 bulk crystals with that warning, the HSE06 gaps were within 0.1 eV of VASP's. Its effect on the slabs is untested.", "warnings": ["Nothing tests how far the two crystals would react in time, or whether this interface could be grown. Other faces, endings or oxygen contents can give very different values."], "caution": "Some of these results are doubtful; see the notes after them.", "substrate": {"formula": "SiC", "space_group": "F-43m", "lattice_lengths_A": [4.35, 4.35, 4.35], "face": "(110)", "cells_in_the_ending": 1, "outer_planes_before_relaxing": "SiC, SiC at 1.5 Å", "on_the_relaxed_bare_face": "each element's outermost atom lies at a depth of 0.0 Å for C and 0.2 Å for Si", "hse06_gap_eV": 2.22, "r2scan_rvv10_gap_without_spin_orbit_coupling_eV": 1.68, "spin_orbit_coupling_included": false, "bare_ionisation_energy_eV": 6.72, "bare_electron_affinity_eV": 4.49}, "film": {"formula": "Co", "space_group": "P6_3/mmc", "lattice_lengths_A": [2.466, 2.466, 4.003], "face": "(0001)", "cells_in_the_ending": 1, "outer_planes_before_relaxing": "Co, Co at 2.0 Å", "note": "The lattice lengths are the unstrained crystal's, and the bare levels the strained film's.", "bare_work_function_eV": 5.04}, "fit": "10 cells of Co(0001) on 4 of SiC(110), with [1-100] along [001], in 53.5 Å² and 156 atoms; the film is strained by +1.8% and −0.2% in the plane and −0.9% along its normal", "values": {"electron_barrier_eV": 0.5, "hole_barrier_eV": 1.72, "work_of_separation_J_per_m2": 3.53, "shortest_distance_across_A": 2.04, "interface_dipole_eV": 0.05}, "standard_errors": {}, "definitions": {"electron_barrier_eV": "The substrate's conduction edge less the Fermi level.", "hole_barrier_eV": "The Fermi level less the substrate's valence edge.", "work_of_separation_J_per_m2": "The energy to part the interface into two relaxed slabs, with the film still strained.", "shortest_distance_across_A": "The shortest distance between an atom of the substrate and one of the film.", "interface_dipole_eV": "How far joining raises the film's levels against the substrate's, from where a common vacuum level puts them."}, "search": ["the learned potential PET-MAD, with D3's dispersion, relaxed 32 placings, and has a work of separation of 4.15 J/m² for this one", "SiC ends, before relaxing and in one cell of its face, in SiC, SiC at 1.5 Å", "Co ends, before relaxing and in one cell of its face, in Co, Co at 2.0 Å", "the potential has no spin, and was given Ni in place of Co", "in the search, ferromagnetic Co kept its bulk's structure throughout"], "other_endings": [], "bonding": "shortest distance across 2.04 Å (Co–C, the film's atom first); contacts within 1.17 times their covalent radii and 0.7 Å of both atoms' shortest: Co–C 14.9 per nm² at 2.04–2.32 Å, Co–Si 14.9 per nm² at 2.22–2.63 Å", "structure": {"cell_A": [[0.0, 4.35, 0.0], [-12.305, 0.0, 0.0], [0.0, 0.0, 43.2]], "symbols": "Si C Si C Si C Si C Si C Si C Si C Si C Si C Si C Si C Si C Si C Si C Si C Si C Si C Si C Si C Si C Si C Si C Si C Si C Si C Si C Si C Si C Si C Si C Si C Si C Si C Si C Si C Si C Si C Si C Si C Si C Si C Si C Si C Si C Si C Si C Si C Si C Co Co Co Co Co Co Co Co Co Co Co Co Co Co Co Co Co Co Co Co Co Co Co Co Co Co Co Co Co Co Co Co Co Co Co Co Co Co Co Co Co Co Co Co Co Co Co Co Co Co Co Co Co Co Co Co Co Co Co Co", "substrate_atoms": 96, "positions_from_the_learned_potential_A": [[-7.69, 1.95, 7.53], [-9.23, 1.13, 7.29], [-9.23, 0.0, 8.76], [-7.69, 3.29, 8.8], [-7.69, 2.17, 10.37], [-9.23, 1.08, 10.34], [-9.23, 0.0, 11.88], [-7.69, 3.27, 11.88], [-7.69, 2.18, 13.42], [-9.23, 1.09, 13.42], [-9.23, 0.0, 14.96], [-7.69, 3.26, 14.96], [-7.69, 2.18, 16.5], [-9.23, 1.09, 16.5], [-9.23, 0.0, 18.03], [-7.69, 3.26, 18.03], [-7.69, 2.18, 19.58], [-9.23, 1.09, 19.57], [-9.23, 0.01, 21.11], [-7.7, 3.27, 21.13], [-7.69, 2.19, 22.69], [-9.23, 1.12, 22.63], [-9.23, 0.06, 24.16], [-7.71, 3.28, 24.24], [-4.62, 1.95, 7.53], [-6.15, 1.13, 7.29], [-6.15, 0.0, 8.76], [-4.62, 3.29, 8.8], [-4.62, 2.17, 10.37], [-6.15, 1.08, 10.34], [-6.15, 0.0, 11.88], [-4.62, 3.27, 11.88], [-4.61, 2.18, 13.42], [-6.15, 1.09, 13.42], [-6.15, 0.0, 14.96], [-4.61, 3.26, 14.96], [-4.61, 2.18, 16.5], [-6.15, 1.09, 16.5], [-6.15, 0.0, 18.03], [-4.61, 3.26, 18.03], [-4.62, 2.17, 19.57], [-6.16, 1.09, 19.56], [-6.16, 4.35, 21.09], [-4.62, 3.26, 21.09], [-4.62, 2.14, 22.63], [-6.17, 1.1, 22.61], [-6.14, 4.32, 24.1], [-4.61, 3.26, 24.09], [-1.54, 1.95, 7.53], [-3.08, 1.13, 7.29], [-3.08, 0.0, 8.76], [-1.54, 3.29, 8.8], [-1.54, 2.17, 10.37], [-3.08, 1.08, 10.34], [-3.08, 0.0, 11.88], [-1.54, 3.27, 11.88], [-1.54, 2.18, 13.42], [-3.08, 1.09, 13.42], [-3.08, 0.0, 14.96], [-1.54, 3.26, 14.96], [-1.54, 2.18, 16.5], [-3.08, 1.09, 16.5], [-3.08, 0.0, 18.03], [-1.54, 3.26, 18.03], [-1.54, 2.17, 19.57], [-3.08, 1.09, 19.56], [-3.08, 4.33, 21.08], [-1.53, 3.26, 21.09], [-1.53, 2.14, 22.63], [-3.08, 1.09, 22.58], [-3.08, 4.28, 24.05], [-1.54, 3.26, 24.09], [-10.77, 1.95, 7.53], [-0.0, 1.13, 7.29], [-0.0, 0.0, 8.76], [-10.77, 3.29, 8.8], [-10.77, 2.17, 10.37], [-0.0, 1.08, 10.34], [-0.0, 0.0, 11.88], [-10.77, 3.27, 11.88], [-10.77, 2.18, 13.42], [0.0, 1.09, 13.42], [-12.3, 0.0, 14.96], [-10.77, 3.26, 14.96], [-10.77, 2.18, 16.5], [-12.3, 1.09, 16.5], [-12.3, 0.0, 18.03], [-10.77, 3.26, 18.03], [-10.76, 2.18, 19.58], [-12.3, 1.09, 19.56], [-12.3, 4.35, 21.09], [-10.76, 3.27, 21.13], [-10.76, 2.18, 22.69], [-12.28, 1.1, 22.61], [-0.01, 4.32, 24.09], [-10.75, 3.28, 24.23], [-11.67, 0.12, 35.91], [-0.6, 0.84, 33.93], [-11.67, 0.12, 31.94], [-0.6, 0.84, 29.96], [-11.67, 0.12, 27.98], [-0.6, 0.84, 25.99], [-1.83, 0.12, 35.91], [-3.06, 0.84, 33.93], [-1.83, 0.12, 31.94], [-3.06, 0.84, 29.96], [-1.83, 0.12, 27.98], [-3.06, 0.84, 25.99], [-0.6, 2.3, 35.91], [-1.83, 3.02, 33.93], [-0.6, 2.3, 31.94], [-1.83, 3.02, 29.96], [-0.6, 2.3, 27.98], [-1.83, 3.02, 25.99], [-4.29, 0.12, 35.91], [-5.52, 0.84, 33.93], [-4.29, 0.12, 31.94], [-5.52, 0.84, 29.96], [-4.29, 0.12, 27.98], [-5.52, 0.84, 25.99], [-3.06, 2.3, 35.91], [-4.29, 3.02, 33.93], [-3.06, 2.3, 31.94], [-4.29, 3.02, 29.96], [-3.06, 2.3, 27.98], [-4.29, 3.02, 25.99], [-6.75, 0.12, 35.91], [-7.98, 0.84, 33.93], [-6.75, 0.12, 31.94], [-7.98, 0.84, 29.96], [-6.75, 0.12, 27.98], [-7.98, 0.84, 25.99], [-5.52, 2.3, 35.91], [-6.75, 3.02, 33.93], [-5.52, 2.3, 31.94], [-6.75, 3.02, 29.96], [-5.52, 2.3, 27.98], [-6.75, 3.02, 25.99], [-9.21, 0.12, 35.91], [-10.44, 0.84, 33.93], [-9.21, 0.12, 31.94], [-10.44, 0.84, 29.96], [-9.21, 0.12, 27.98], [-10.44, 0.84, 25.99], [-7.98, 2.3, 35.91], [-9.21, 3.02, 33.93], [-7.98, 2.3, 31.94], [-9.21, 3.02, 29.96], [-7.98, 2.3, 27.98], [-9.21, 3.02, 25.99], [-10.44, 2.3, 35.91], [-11.67, 3.02, 33.93], [-10.44, 2.3, 31.94], [-11.67, 3.02, 29.96], [-10.44, 2.3, 27.98], [-11.67, 3.02, 25.99]], "relaxed_positions_A": [[-7.69, 1.95, 7.53], [-9.23, 1.13, 7.29], [-9.23, 0.0, 8.76], [-7.69, 3.29, 8.8], [-7.69, 2.17, 10.37], [-9.23, 1.08, 10.34], [-9.23, 0.0, 11.88], [-7.69, 3.27, 11.88], [-7.69, 2.18, 13.42], [-9.23, 1.09, 13.42], [-9.23, 0.0, 14.96], [-7.69, 3.26, 14.96], [-7.69, 2.18, 16.5], [-9.23, 1.09, 16.5], [-9.23, 0.0, 18.03], [-7.69, 3.26, 18.03], [-7.69, 2.19, 19.57], [-9.23, 1.11, 19.56], [-9.23, 0.03, 21.08], [-7.69, 3.3, 21.1], [-7.7, 2.22, 22.65], [-9.23, 1.14, 22.59], [-9.23, 0.07, 24.09], [-7.73, 3.28, 24.2], [-4.62, 1.95, 7.53], [-6.15, 1.13, 7.29], [-6.15, 0.0, 8.76], [-4.62, 3.29, 8.8], [-4.62, 2.17, 10.37], [-6.15, 1.08, 10.34], [-6.15, 0.0, 11.88], [-4.62, 3.27, 11.88], [-4.61, 2.18, 13.42], [-6.15, 1.09, 13.42], [-6.15, 0.0, 14.96], [-4.61, 3.26, 14.96], [-4.61, 2.18, 16.5], [-6.15, 1.09, 16.5], [-6.15, 0.0, 18.03], [-4.61, 3.26, 18.03], [-4.61, 2.19, 19.59], [-6.15, 1.11, 19.57], [-6.15, 4.38, 21.11], [-4.62, 3.3, 21.13], [-4.63, 2.23, 22.7], [-6.18, 1.15, 22.64], [-6.22, 4.36, 24.1], [-4.64, 3.36, 24.2], [-1.54, 1.95, 7.53], [-3.08, 1.13, 7.29], [-3.08, 0.0, 8.76], [-1.54, 3.29, 8.8], [-1.54, 2.17, 10.37], [-3.08, 1.08, 10.34], [-3.08, 0.0, 11.88], [-1.54, 3.27, 11.88], [-1.54, 2.18, 13.42], [-3.08, 1.09, 13.42], [-3.08, 0.0, 14.96], [-1.54, 3.26, 14.96], [-1.54, 2.18, 16.5], [-3.08, 1.09, 16.5], [-3.08, 0.0, 18.03], [-1.54, 3.26, 18.03], [-1.54, 2.19, 19.59], [-3.08, 1.1, 19.58], [-3.08, 4.39, 21.14], [-1.53, 3.3, 21.13], [-1.52, 2.23, 22.7], [-3.08, 1.17, 22.67], [-3.07, 4.38, 24.16], [-1.51, 3.36, 24.2], [-10.77, 1.95, 7.53], [-0.0, 1.13, 7.29], [-0.0, 0.0, 8.76], [-10.77, 3.29, 8.8], [-10.77, 2.17, 10.37], [-0.0, 1.08, 10.34], [-0.0, 0.0, 11.88], [-10.77, 3.27, 11.88], [-10.77, 2.18, 13.42], [0.0, 1.09, 13.42], [-12.3, 0.0, 14.96], [-10.77, 3.26, 14.96], [-10.77, 2.18, 16.5], [-12.3, 1.09, 16.5], [-12.3, 0.0, 18.03], [-10.77, 3.26, 18.03], [-10.77, 2.19, 19.57], [-12.31, 1.11, 19.57], [-12.3, 4.38, 21.11], [-10.76, 3.3, 21.11], [-10.75, 2.22, 22.65], [-12.28, 1.15, 22.64], [0.07, 4.36, 24.1], [-10.72, 3.28, 24.2], [-11.68, -0.42, 35.98], [-0.61, 0.31, 34.0], [-11.68, -0.42, 32.01], [-0.59, 0.33, 30.06], [-11.68, -0.47, 27.99], [-0.72, 0.28, 26.16], [-1.84, -0.42, 35.98], [-3.07, 0.31, 34.0], [-1.84, -0.42, 32.01], [-3.07, 0.32, 30.08], [-1.83, -0.48, 28.11], [-3.07, 0.41, 26.35], [-0.61, 1.76, 35.98], [-1.84, 2.48, 34.0], [-0.61, 1.76, 32.01], [-1.82, 2.49, 30.1], [-0.61, 1.73, 28.01], [-1.84, 2.47, 26.0], [-4.3, -0.42, 35.98], [-5.53, 0.31, 34.0], [-4.3, -0.42, 32.01], [-5.54, 0.33, 30.06], [-4.31, -0.48, 28.11], [-5.41, 0.27, 26.15], [-3.07, 1.76, 35.98], [-4.3, 2.48, 34.0], [-3.07, 1.76, 32.01], [-4.31, 2.49, 30.1], [-3.07, 1.79, 28.12], [-4.29, 2.47, 26.01], [-6.76, -0.42, 35.98], [-7.99, 0.31, 34.0], [-6.76, -0.42, 32.01], [-8.0, 0.33, 30.0], [-6.76, -0.47, 27.99], [-7.9, 0.17, 25.97], [-5.53, 1.76, 35.98], [-6.76, 2.48, 34.0], [-5.53, 1.76, 32.01], [-6.78, 2.5, 30.02], [-5.52, 1.73, 28.01], [-6.8, 2.35, 25.99], [-9.22, -0.42, 35.98], [-10.45, 0.31, 34.0], [-9.22, -0.42, 32.01], [-10.44, 0.33, 30.01], [-9.22, -0.51, 27.88], [-10.54, 0.17, 25.97], [-7.99, 1.76, 35.98], [-9.22, 2.48, 34.0], [-7.99, 1.76, 32.01], [-9.22, 2.52, 30.03], [-8.01, 1.68, 27.93], [-9.22, 2.33, 25.7], [-10.45, 1.76, 35.98], [-11.68, 2.48, 34.0], [-10.45, 1.76, 32.01], [-11.66, 2.5, 30.02], [-10.43, 1.68, 27.93], [-11.65, 2.36, 26.0]], "largest_force_eV_per_A": 0.057}, "notes_on_the_results": {"warnings": ["Alone, the slab of SiC has states deep in its gap, as a face that isn't fully reconstructed does. Its bare levels, the dipole and the work may therefore be far from a real surface's, and so may the line-up where the crystals hardly bond."]}, "run_times": ["structure search with the learned potential PET-MAD and D3 (156 atoms): 556 s on 16 vCPUs (AMD EPYC).", "r²SCAN+rVV10 potentials and edges of a bulk crystal in our DFT code (2 atoms): 6 s on 16 vCPUs (Intel Xeon).", "HSE06 band edges of a bulk crystal in our DFT code (2 atoms): 8 s on 16 vCPUs (Intel Xeon).", "r²SCAN+rVV10 relaxation of a slab in our DFT code, 5 runs (60 to 156 atoms): 56 to 3,924 s each on 16 vCPUs (AMD EPYC, Intel Xeon).", "r²SCAN+rVV10 single point of a slab in our DFT code (156 atoms): 476 s on 60 vCPUs (Intel Xeon).", "r²SCAN+rVV10 single point of a slab in our DFT code, 2 runs (60 to 96 atoms): 79 to 322 s each on 16 vCPUs (AMD EPYC)."]}